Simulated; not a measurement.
{"formula": "CsMgAsO4", "space_group": "R-3", "property": "effective masses", "method": {"name": "r²SCAN without spin–orbit coupling or phonons, as the bare bands' conductivity masses, averaged over each edge's carriers at 300 K", "program": "The DFT code and BoltzTraP2 26.3.1", "known_error": "We have no test on bands as narrow as its holes', whose masses depend strongly on the functional, and whose real carriers often hop as small polarons, while in our tests the electrons' masses of 12 semiconductors were 8% off HSE06's."}, "notes": ["A carrier's mass is the harmonic mean over directions.", "The distance to the next band is the least at one k-point, among the states within 0.1 eV of the edge.", "Coordinates of k are in the reciprocal axes of the conventional cell.", "The remaining notes are on the crystal's structure and ground state.", "The gap in r²SCAN is typically 20 to 30% too narrow, by our tests."], "values": {"electron_mass_mₑ": 0.46, "electron_masses_by_direction_mₑ": {"in the ab plane": 0.44, "along c": 0.5}, "electron_density_of_states_mass_mₑ": 0.45, "effective_density_of_conduction_states_at_300_K_per_cm3": 7.6e+18, "conduction_bottom_at": "Γ", "distance_to_the_next_conduction_band_eV": 1.18, "hole_mass_mₑ": 10, "hole_masses_by_direction_mₑ": {"in the ab plane": 8.4, "along c": 19}, "hole_density_of_states_mass_mₑ": 18, "effective_density_of_valence_states_at_300_K_per_cm3": 1.9e+21, "valence_top_at": "near k = (0.23, 0.34, 0.77)", "distance_to_the_next_valence_band_eV": 0.0}, "structure": {"cell": {"a": 5.099, "c": 31.198}, "sites": [["Cs", "6c", 0, 0, 0.2105], ["Mg", "6c", 0, 0, 0.3351], ["As", "6c", 0, 0, 0.0548], ["O", "6c", 0, 0, 0.1084], ["O", "18f", 0.0057, 0.3206, 0.9627]], "relaxed_in": "r²SCAN", "starting_structure": "a guess, made by putting other elements into another crystal's structure, and relaxing or resizing it with learned potentials"}, "ground_state": {"method": "r²SCAN", "program": "dft", "energy_above_hull_meV_per_atom": 0, "magnetic_order": "none"}, "run_times": {"this_property": ["r²SCAN single point with band energies, 2 runs (14 atoms, 49 k-points): 8 s (bands at 1 k-point) and 18 s (bands at 46 k-points) on 4 vCPUs (Intel Xeon).", "r²SCAN single point with band energies, 4 runs (14 atoms, 49 k-points): from 6 s (bands at 64 k-points) to 23 s (bands at 237 k-points) on 16 vCPUs (Intel Xeon), summing to 55 s.", "BoltzTraP2, band interpolation and Boltzmann transport (14 atoms, 7 bands, 307 irreducible k-points): 6 s on 4 vCPUs (AMD EPYC).", "Together these used 17 vCPU-minutes."]}}